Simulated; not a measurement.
{"formula": "LaY3Al4O12", "space_group": "R32", "property": "orbital make-up of the electronic states", "method": {"name": "r²SCAN, with Löwdin's projections of the states", "program": "our DFT code", "known_error": "In our tests on 61 crystals, our DFT code and VASP agreed within 0.05 eV on a centre and 1 point on a share nine times in ten, but another choice of orbitals often changes a share by 10 to 60% of itself, and typically moves a centre by 0.1 eV, or by 0.3 for an early metal's d and 0.7 for a metal's p."}, "notes": ["Our DFT code projects the states on free atoms' orbitals, made orthogonal by Löwdin's method, and our own script averages over energy, so counts and shares are approximate.", "A shell's centre is the mean energy of the middle 80% of its filled states, over all its element's atoms, and its marks are the means around their 10% and 90% points. Its count includes its share of the bonds, so a formally empty shell has one too.", "What a shell has below the lowest energy that is counted, as in the 2s bands of N, O and F, is left out, so its count can be short.", "Energies are from the valence-band top, and states are counted down to −12 eV. A shell may have gaps between its marks, so its centre is a mean and needn't be a level. Weight in a distant band can pull a mark far out, and the centre too.", "The shares of the highest filled and the lowest empty state are means over any states that are degenerate with them. Those within 0.3 eV can differ, since a flatter band nearby can outweigh that state.", "The rest of the states lies in shells that aren't named, such as most elements' outer s, or in no orbital, as between the atoms. Most metals' empty p shells aren't projected on, so their neighbours' counts and shares take in part of that weight.", "The d shells of La and Y are wide enough to take in part of the neighbours' states, so their weight in the filled states can be too high.", "The f shell of La is empty in the free atom, so its count is mixed in from other states, and its weight in the filled states depends much on the projection.", "r²SCAN puts the empty f levels of La too low, so their share of the lowest empty states can be too high.", "The remaining notes are on the crystal's structure and ground state.", "The gap in r²SCAN is typically 20 to 30% too narrow, by our tests."], "structure": {"cell": {"a": 5.29, "c": 25.536}, "sites": [["La", "3a", 0, 0, 0], ["Y", "3b", 0, 0, 0.5], ["Y", "6c", 0, 0, 0.2491], ["Al", "6c", 0, 0, 0.1258], ["Al", "6c", 0, 0, 0.3757], ["O", "9d", 0.4523, 0, 0], ["O", "9e", 0.4273, 0, 0.5], ["O", "18f", 0.0031, 0.5731, 0.2485]], "relaxed_in": "r²SCAN", "starting_structure": "a guess, made by putting other elements into another crystal's structure, and relaxing or resizing it with learned potentials"}, "values": {"filled_shells": {"La 5d": {"electrons_per_atom": 1.2, "centre_eV": -2.7, "lower_mark_eV": -4.8, "upper_mark_eV": -0.8}, "La 4f": {"electrons_per_atom": 0.2, "centre_eV": -1.67, "lower_mark_eV": -4.3, "upper_mark_eV": -0.5}, "Y 4d": {"electrons_per_atom": 1.2, "centre_eV": -2.62, "lower_mark_eV": -4.8, "upper_mark_eV": -0.8}, "Al 3p": {"electrons_per_atom": 0.6, "centre_eV": -3.92, "lower_mark_eV": -5.4, "upper_mark_eV": -2.0}, "O 2p": {"electrons_per_atom": 5.0, "centre_eV": -2.24, "lower_mark_eV": -4.8, "upper_mark_eV": -0.5}}, "shares_within_0.3_eV_of_the_valence_band_top_percent": {"O 2p": 94, "Y 4d": 2, "La 5d": 1, "the rest": 2}, "shares_within_0.3_eV_of_the_conduction_band_bottom_percent": {"Y 4d": 44, "La 4f": 36, "La 5d": 10, "O 2p": 5, "the rest": 5}, "shares_of_the_highest_filled_state_percent": {"O 2p": 98, "the rest": 2}, "shares_of_the_lowest_empty_state_percent": {"Y 4d": 56, "La 4f": 19, "La 5d": 12, "O 2p": 7, "the rest": 6}}, "ground_state": {"method": "r²SCAN", "program": "our DFT code", "energy_above_hull_meV_per_atom": 30, "magnetic_order": "none"}, "run_times": {"this_property": ["Our DFT code, r²SCAN single point with density of states (20 atoms, 6×6×6 k-mesh, 12×12×12 k-mesh for the density of states): 38 s on 16 vCPUs (AMD EPYC)."]}}